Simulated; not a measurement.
{"film": "amorphous InGaZnO₄ of low density (4.75 g/cm³)", "defect": "one added O", "series": "Added O atoms in amorphous InGaZnO₄ of low density (4.75 g/cm³), from site to site", "method": "Plane-wave PAW DFT in our DFT code, at the one k-point (¼, ¼, ¼) and at the film's own fixed lattice. r²SCAN found the structures, with the middle of a smooth cutoff at 330 eV in the searches and then at 540 eV. HSE06, DD-PBE0 and HISS are single points at those structures, at 510 eV. DD-PBE0 has 1/ε∞ = 0.337 of exact exchange, by the film's calculated ε∞, and HISS is a double range-separated hybrid. An even number of electrons was relaxed without spin, and then tested for a lower magnetic state in r²SCAN, but in the hybrids only at a peroxide's saddles with a narrow gap. \"HSE06, relaxed\" is no single point, but has each structure converged again in HSE06. At each charge DFT relaxed starting structures about the site. Where a first round of those gave a form of the wanted sort, with an even number of electrons, a learned potential proposed more. The lowest form of that sort was taken, which needn't be the lowest in the cell. Where hops were searched, it then settled, step by step, into any lower minimum that it reaches with its charge kept, either over less than 0.2 eV or, if that minimum is no hop away, by a way no higher than its lowest hop. The film wasn't annealed about it. At −2 the added O is an oxide ion like the rest, and is taken to be the one that is left over when all O are matched to the perfect film's sites by the least movement. At 0 two O are bonded, as a peroxide. The first starts lay within about 3.5 Å of the chosen O, and were followed wherever they relaxed to. The charge −1, which has one hole within 4.2 Å of the added O, was searched from their forms. A single hole counts as trapped if two atoms have at least 0.45 of its spin in r²SCAN, by Hirshfeld's moments. r²SCAN tends to spread a hole, and to distort the film too little about it. It may find none where a hybrid would, and the hybrids' single points may bind one too weakly. That, or a missed form, would make the correlation energy U too low. So a hole was also relaxed in HSE06 directly, with the metals pushed back from one O near the defect, and the spin set there. It began from r²SCAN's lowest minimum, or from the form with no hole, and r²SCAN's starts may include its result. In \"HSE06, relaxed\", levels and comparisons between sites take the lower of the two forms, unless that hole went over 4.2 Å away. Where it's over 0.1 eV the lower, those comparisons leave out the other methods' values that involve this charge, as a film's means always do. They leave out those values in every method where HSE06's hole didn't stay at the defect, and r²SCAN's lies over 0.2 eV above one that spread or went elsewhere. A hop moves the defect by over 1.5 Å, or changes which anions are bonded to each other. It keeps its charge all the way, and in r²SCAN has a barrier back of at least 0.15 eV. Ways on which the charge leaves for a band weren't aimed at, and don't count. An oxide ion often moves by pushing on the next, so any O within 3 Å of it may make that move. But where the spare's own place moves no more than 1.5 Å, it's called a rearrangement, and isn't ranked among the ion's hops. A peroxide's paths were searched without spin, so a lower one on which its two holes part would be missed. A hop's barrier is r²SCAN's highest saddle over the start, with no zero-point energy or correction for images. Where it has several, those within 0.1 eV of that one were tested too, and some lower ones, as where its prefactor is large. So was every saddle at which a peroxide's bond is over 1.6 Å long, or shared with a third O, as the hybrids raise those. Its rate adds the waiting time over any of them that lengthens the wait by a quarter or more in some method. An untested one may still be the slowest. A rate is along that one way, and counts no time in any minimum but the start. A hop's end may fall further. A single hop may be undone, so these aren't the activation energies of diffusion. Climbing-image nudged elastic bands (NEBs) ran towards the likeliest neighbouring minima. A saddle was sought at each hump, and any that converged was relaxed down both sides, until saddles, or NEBs with no hump, joined the two ends, or a few rounds had run. The lowest hops found are given, with each sort of end in turn. Rates are from harmonic transition-state theory with quantum modes and no thermal expansion, times Skodje and Truhlar's tunnelling factor for a parabolic barrier. A prefactor is one saddle's rate divided by exp(−barrier/kT), so it includes the zero-point energy, which the barrier leaves out. Every method's rate has r²SCAN's prefactor, in which any other mode within 15 cm⁻¹ of zero counts as 15. The modes are the whole cell's, at the lower cutoff. Structures and charges are r²SCAN's. A way that was still unjoined after a few rounds of NEBs was dropped, unless those put it under every joined hop, in which case more were run. In, Ga and Zn count as bonded to O, F or N within 2.65, 2.35 and 2.5 Å, and to Cl within 0.35 more. Two anions are bonded within 2.1 Å, or 2.3 with Cl. A metal's count of O leaves out an added O₂. Its bond to O is broken or made if it passes that length by 0.15 Å on both sides.", "film's_making": "The film is modelled by 8 cubic, periodic and stoichiometric cells of 168 atoms, with no surface and no hydrogen of their own. A learned potential cooled each from a melt, at 10 K/ps from 1,900 to 700 K, in a swollen box that it then released, which left it less dense, with wider voids. r²SCAN relaxed the cells to zero pressure, though a cube keeps a shear stress of about 1 GPa, and aged them: it put a vacancy (neutral, and +2) or a proton at each O, or a hydride beside each metal atom, relaxed, undid that and relaxed again, and kept any form that was over 0.04 eV lower with no O–O or metal–metal bond. A wider search can still find lower ones. A sputtered or ALD film isn't made so, and its structure may differ.", "known_errors": "At 14 sites of seven such defects in two compositions, r²SCAN's search was repeated with about twice the starts and paths. Two, of F and Cl in an O's place, found lower starts and hadn't ended. Of the others' 14 lowest barriers, eight stayed within 0.05 eV, and six fell, by 3 to 23%, so a lower hop is often missed. Converged again in cells four times as large, in r²SCAN at the lower cutoff, 13 barriers moved by 0.06 eV (root mean square; 4% of their mean), and one of them by about 20%. Another, which moves 26 atoms, didn't converge there. At the same structures, 94 r²SCAN barriers, none of them O₂'s, differed in VASP by 0.05 eV (root mean square; 4% of their mean), and the oxide ion's by 9%. Against the RPA at the same structures, 131 barriers of F, Cl, N₂ and the oxide ion differed by 8% in r²SCAN, 4% in HSE06, 5% in DD-PBE0 and 14% in HISS (root mean squares, over their mean of 1.3 eV). But 31 of a peroxide were on average 5% under the RPA's in r²SCAN, and 28% over it in HSE06, 33% in DD-PBE0 and 55% in HISS. These defects' prefactors weren't tested, and nor was the harmonic approximation.", "lab_check": "We know of no measured barrier or rate that is surely this defect's, so these values are unchecked.", "cell": {"atoms": "In24 Ga24 Zn24 O96", "side_Å": 13.98, "film's_density_g/cm³": 4.75}, "site": "cell 8, site 99, an O that was chosen at random, apart from its cell's others", "charges": [{"charge": "−2", "start": {"it_is": "an oxide ion", "its_anions": [{"atom": "O", "its_metals_(and_how_many_O_each_has)": "Ga at 1.84 Å (4 O), Ga at 1.86 Å (4 O), Zn at 2.03 Å (4 O)", "Bader_charge_e": -1.32}]}, "other_charges'_lowest_forms,_with_electrons_at_the_conduction_edge": {"0": {"away_Å": 6.5, "over_this_start,_with_that_move_but_no_barrier_eV": {"r²SCAN": 1.72, "HSE06": 1.98, "DD-PBE0": 3.17, "HISS": 2.62, "HSE06, relaxed": 2.04}}, "−1": {"away_Å": 6.1, "over_this_start,_with_that_move_but_no_barrier_eV": {"r²SCAN": 1.07, "HSE06": 1.4, "DD-PBE0": 1.96, "HISS": 1.68, "HSE06, relaxed": 1.43}}}, "search": "22 relaxations at neighbouring places, 18 NEBs and 19 saddles, some of which may be the same", "hops": [{"hop": "the spare oxide ion moves on", "the_spare's_place_moves,_whichever_O_takes_it,_by_Å": 4.27, "saddles_on_the_way": 2, "film's_change": {"furthest_move": "O by 1.54 Å", "move_over_0.5_Å": "7 O, 2 Zn and 2 Ga", "bonds_broken": "2 In–O, 2 Ga–O and 4 Zn–O", "bonds_made": "4 In–O, 3 Ga–O and 3 Zn–O"}, "saddle": {"its_unstable_mode_moves_most": "O", "moving_O's_metals": "Ga at 1.79 Å (4 O), Ga at 1.81 Å (5 O), Zn at 2.42 Å (5 O)", "atoms_within_3.5_Å_of_the_moving_O_xyz": "O 0.00 0.00 0.00; Ga -1.34 0.36 -1.14; Ga 1.25 1.19 0.55; Zn 1.25 -0.58 -1.99; O 2.63 -0.07 -0.41; O -0.58 -0.47 -2.63; O 1.91 0.80 2.21; O -1.77 2.13 -1.24; O -2.86 -0.62 -0.85; O 0.04 2.60 1.65; O 1.91 2.53 -0.63; In 2.54 -2.12 0.13", "imaginary_wavenumber_cm⁻¹": 70}, "end": {"it_is": "an oxide ion", "its_anions": [{"atom": "O", "its_metals_(and_how_many_O_each_has)": "Ga at 1.88 Å (4 O), Zn at 2.02 Å (4 O), In at 2.23 Å (5 O), In at 2.33 Å (5 O)", "Bader_charge_e": -1.32}]}, "end_over_the_start_eV": {"r²SCAN": 0.04, "HSE06": 0.04, "DD-PBE0": -0.06, "HISS": -0.1, "HSE06, relaxed": 0.03}, "barrier_eV": {"r²SCAN": 0.53, "HSE06": 0.45, "DD-PBE0": 0.4, "HISS": 0.42, "HSE06, relaxed": 0.45}, "barrier's_range_across_methods": {"eV": 0.12, "percent_of_their_mean": 27}, "zero-point_change_eV": 0.0, "other_saddles_that_slow_it": [{"over_r²SCAN's_highest_eV": {"r²SCAN": -0.18, "HSE06": -0.13, "DD-PBE0": -0.07, "HISS": -0.08}, "imaginary_wavenumber_cm⁻¹": 70, "zero-point_change_eV": -0.01, "prefactor_THz": {"100 °C": 7.5, "250 °C": 7.7, "400 °C": 7.8}}], "rates": {"100 °C": {"prefactor_THz": 27.0, "log10_of_the_rate_per_second": {"r²SCAN": 6.3, "HSE06": 7.3, "DD-PBE0": 7.8, "HISS": 7.6, "HSE06, relaxed": 7.3}, "range_in_decades": 1.5}, "250 °C": {"prefactor_THz": 30.0, "log10_of_the_rate_per_second": {"r²SCAN": 8.4, "HSE06": 9.0, "DD-PBE0": 9.3, "HISS": 9.2, "HSE06, relaxed": 9.0}, "range_in_decades": 1.0}, "400 °C": {"prefactor_THz": 31.0, "log10_of_the_rate_per_second": {"r²SCAN": 9.5, "HSE06": 10.0, "DD-PBE0": 10.1, "HISS": 10.0, "HSE06, relaxed": 10.0}, "range_in_decades": 0.7}}, "notes": ["Its rates count the other saddle given too, while the barrier and the prefactor beside them are those of r²SCAN's highest alone. A height over it is from single points at both saddles, as the search left them, with spin tested only at a narrow gap. Relaxed HSE06 takes HSE06's."]}, {"hop": "the spare oxide ion moves on", "the_spare's_place_moves,_whichever_O_takes_it,_by_Å": 5.9, "saddles_on_the_way": 2, "film's_change": {"furthest_move": "O by 2.11 Å", "move_over_0.5_Å": "19 O, 5 Zn and 4 In", "bonds_broken": "7 In–O, 1 Ga–O and 6 Zn–O", "bonds_made": "8 In–O, 2 Ga–O and 4 Zn–O"}, "saddle": {"its_unstable_mode_moves_most": "O", "moving_O's_metals": "Zn at 1.87 Å (3 O), In at 2.18 Å (5 O), In at 2.35 Å (6 O)", "atoms_within_3.5_Å_of_the_moving_O_xyz": "O 0.00 0.00 0.00; Zn 0.98 -1.18 -1.08; In -0.71 -0.53 1.99; In -0.53 2.29 0.12; Zn -1.22 0.76 -2.13; O 0.02 1.66 2.03; O -0.07 2.20 -1.96; O -2.51 1.45 -0.72; O -2.60 -1.58 -0.11; In 1.92 1.06 2.13; O 2.36 -2.00 0.07; Ga -3.21 0.09 0.39; O -0.69 -2.64 1.91; O -2.65 0.28 2.10; O 1.89 -1.08 2.66; O 1.00 -1.84 -2.78", "imaginary_wavenumber_cm⁻¹": 61}, "end": {"it_is": "an oxide ion", "its_anions": [{"atom": "O", "its_metals_(and_how_many_O_each_has)": "In at 2.04 Å (5 O), In at 2.11 Å (6 O), In at 2.28 Å (6 O)", "Bader_charge_e": -1.24}]}, "end_over_the_start_eV": {"r²SCAN": 0.93, "HSE06": 0.76, "DD-PBE0": 0.78, "HISS": 0.76, "HSE06, relaxed": 0.76}, "barrier_eV": {"r²SCAN": 1.26, "HSE06": 1.08, "DD-PBE0": 1.07, "HISS": 1.04, "HSE06, relaxed": 1.08}, "barrier's_range_across_methods": {"eV": 0.22, "percent_of_their_mean": 20}, "zero-point_change_eV": 0.02, "rates": {"100 °C": {"prefactor_THz": 74.0, "log10_of_the_rate_per_second": {"r²SCAN": -3.2, "HSE06": -0.8, "DD-PBE0": -0.6, "HISS": -0.2, "HSE06, relaxed": -0.7}, "range_in_decades": 3.0}, "250 °C": {"prefactor_THz": 98.0, "log10_of_the_rate_per_second": {"r²SCAN": 1.8, "HSE06": 3.5, "DD-PBE0": 3.7, "HISS": 4.0, "HSE06, relaxed": 3.6}, "range_in_decades": 2.2}, "400 °C": {"prefactor_THz": 110.0, "log10_of_the_rate_per_second": {"r²SCAN": 4.6, "HSE06": 5.9, "DD-PBE0": 6.0, "HISS": 6.3, "HSE06, relaxed": 5.9}, "range_in_decades": 1.7}}, "notes": ["Much of the cell rearranges on the way, so its barrier and prefactor may depend strongly on the cell's size."]}], "barriers_of_the_other_hops_that_were_found,_in_r²SCAN_at_the_lower_cutoff_eV": [1.35, 1.96, 2.17], "notes": ["The search also has a saddle that r²SCAN converged from a structure to which HSE06 had carried a higher one."]}, {"charge": "0", "start": {"it_is": "a peroxide ion", "bonds": ["O–O at 1.482 Å"], "its_anions": [{"atom": "O", "its_metals_(and_how_many_O_each_has)": "Zn at 2.01 Å (4 O), In at 2.25 Å (5 O)", "Bader_charge_e": -0.66}, {"atom": "O", "its_metals_(and_how_many_O_each_has)": "Ga at 1.90 Å (4 O), In at 2.27 Å (5 O)", "Bader_charge_e": -0.76}]}, "other_charges'_lowest_forms,_with_electrons_at_the_conduction_edge": {"−1": {"away_Å": 1.3, "over_this_start,_with_that_move_but_no_barrier_eV": {"r²SCAN": -0.65, "HSE06": -0.58, "DD-PBE0": -1.21, "HISS": -0.94, "HSE06, relaxed": -0.6}}, "−2": {"away_Å": 6.5, "over_this_start,_with_that_move_but_no_barrier_eV": {"r²SCAN": -1.72, "HSE06": -1.98, "DD-PBE0": -3.17, "HISS": -2.62, "HSE06, relaxed": -2.04}}}, "search": "36 relaxations at neighbouring places, 11 NEBs and 16 saddles, some of which may be the same", "hops": [{"hop": "the O–O bond passes to another pair of O", "saddles_on_the_way": 1, "film's_change": {"furthest_move": "Zn by 1.04 Å", "move_over_0.5_Å": "1 Zn and 4 O", "bonds_broken": "1 In–O and 1 Zn–O", "bonds_made": "1 In–O and 2 Zn–O"}, "saddle": {"its_unstable_mode_moves_most": "O", "bonds": ["O–O at 1.921 Å", "O–O at 1.967 Å"], "its_anions": [{"atom": "O", "its_metals_(and_how_many_O_each_has)": "In at 2.10 Å (4 O), In at 2.16 Å (6 O), In at 2.17 Å (6 O)", "Bader_charge_e": -1.02}, {"atom": "O", "its_metals_(and_how_many_O_each_has)": "Zn at 1.97 Å (5 O), In at 2.56 Å (6 O)", "Bader_charge_e": -0.67}, {"atom": "O", "its_metals_(and_how_many_O_each_has)": "Ga at 1.88 Å (4 O), In at 2.17 Å (5 O), Zn at 2.46 Å (5 O)", "Bader_charge_e": -1.06}], "moving_O's_metals": "Zn at 1.97 Å (5 O), In at 2.56 Å (6 O)", "atoms_within_3.5_Å_of_the_moving_O_xyz": "O 0.00 0.00 0.00; O -1.09 0.34 -1.54; O 0.62 -0.39 1.82; Zn 1.17 -1.57 -0.26; Ga -1.20 -0.12 2.17; In -2.13 1.41 0.02; In 2.50 1.00 0.01; O -2.69 -0.36 1.05; O -1.40 1.74 2.01; O -0.72 2.92 -0.57; In -1.20 -1.60 -2.33; O 0.87 -1.75 -2.40; O 2.04 1.25 -2.07; O 3.00 -1.02 0.36; In -0.23 2.08 -2.50; O 0.65 -3.37 -0.21; O 1.89 2.73 0.94", "imaginary_wavenumber_cm⁻¹": 325}, "end": {"it_is": "a peroxide ion", "bonds": ["O–O at 1.509 Å"], "its_anions": [{"atom": "O", "its_metals_(and_how_many_O_each_has)": "In at 2.19 Å (4 O), In at 2.26 Å (6 O), In at 2.28 Å (6 O)", "Bader_charge_e": -0.75}, {"atom": "O", "its_metals_(and_how_many_O_each_has)": "Zn at 1.99 Å (4 O), In at 2.50 Å (5 O), In at 2.51 Å (6 O)", "Bader_charge_e": -0.7}]}, "end_over_the_start_eV": {"r²SCAN": 0.36, "HSE06": 0.47, "DD-PBE0": 0.51, "HISS": 0.54, "HSE06, relaxed": 0.48}, "barrier_eV": {"r²SCAN": 1.01, "HSE06": 1.45, "DD-PBE0": 1.64, "HISS": 1.79, "HSE06, relaxed": 1.47}, "barrier's_range_across_methods": {"eV": 0.78, "percent_of_their_mean": 53}, "zero-point_change_eV": -0.04, "rates": {"100 °C": {"prefactor_THz": 14.0, "log10_of_the_rate_per_second": {"r²SCAN": -0.6, "HSE06": -6.5, "DD-PBE0": -9.0, "HISS": -11.1, "HSE06, relaxed": -6.6}, "range_in_decades": 10.5}, "250 °C": {"prefactor_THz": 11.0, "log10_of_the_rate_per_second": {"r²SCAN": 3.3, "HSE06": -1.0, "DD-PBE0": -2.7, "HISS": -4.2, "HSE06, relaxed": -1.1}, "range_in_decades": 7.5}, "400 °C": {"prefactor_THz": 10.0, "log10_of_the_rate_per_second": {"r²SCAN": 5.4, "HSE06": 2.1, "DD-PBE0": 0.7, "HISS": -0.4, "HSE06, relaxed": 2.0}, "range_in_decades": 5.8}}}], "barriers_of_the_other_hops_that_were_found,_in_r²SCAN_at_the_lower_cutoff_eV": [1.1, 1.35, 1.45, 1.61, 1.71, 1.82], "notes": ["r²SCAN's search also met a minimum 0.12 eV under the start, with the defect 3.5 Å away and 3 of the atoms moved by over 0.5 Å.", "In r²SCAN, HSE06, DD-PBE0, HISS and relaxed HSE06, another charge's lowest form lies under the top of every hop that was found, so it may sooner change its charge in a film that has free electrons. Doing so in place may take more."]}], "note_on_the_runs": "A run of rough relaxations has up to four, with the time of all and the steps of the longest.", "run_times": ["rough r²SCAN relaxations of a search, in our DFT code, 15 runs (169 atoms): 426 to 1,780 s each on 4 vCPUs (AMD EPYC, Intel Xeon).", "rough r²SCAN bands, with their saddles and descents, in our DFT code, 29 runs (169 atoms): 422 to 8,084 s each on 4 vCPUs (AMD EPYC, AMD EPYC 9755, Intel Xeon).", "r²SCAN saddle search and single point, in our DFT code, 4 runs (169 atoms): 274 to 641 s each on 8 vCPUs (AMD EPYC, AMD EPYC 9755, Intel Xeon).", "HSE06 saddle search and single point, in our DFT code, 4 runs (169 atoms): 38 to 84 s each on one H100.", "a rough r²SCAN saddle and its descents, in our DFT code (169 atoms): 528 s on 4 vCPUs (AMD EPYC).", "single points in HSE06, DD-PBE0, HISS, with the search for lower states, in our DFT code, 6 runs (169 atoms): 44 to 103 s each on one H100.", "r²SCAN relaxation and single point, in our DFT code, 3 runs (169 atoms): 337 to 387 s each on 8 vCPUs (AMD EPYC 9755, Intel Xeon).", "HSE06 relaxation and single point, in our DFT code, 3 runs (169 atoms): 25 to 26 s each on one H100.", "the whole cell's rough r²SCAN force constants, by finite differences, in our DFT code, 6 runs (169 atoms): 211 to 241 s each on one H100.", "single points in r²SCAN, HSE06, DD-PBE0, HISS, with the search for lower states, in our DFT code, 2 runs (169 atoms): 53 to 90 s each on one H100."]}